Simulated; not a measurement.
{"series": "Single impacts of an atom at 25 eV on a free monolayer of h-BN, along the normal, aimed at a point 0.1 Å from the highest B atom", "what_changes": "the projectile", "about": "These values are gathered from the members' own records, and the series may have further members that aren't given here. A pair of members is compared in the methods that have both. The methods disagree on it if two put it in opposite orders, each by more than any stated margin, and it's otherwise too close to tell if one is within that margin. Signs are counted likewise. A percentage is null where the mean size is within the margin. Agreement between methods doesn't show that they're right.", "quantities": [{"quantity": "the share of its energy that the projectile takes away, in %", "methods_and_checks": ["Each value is from one trajectory of a neutral atom into a slab at rest, by Born–Oppenheimer dynamics in VASP in the functional that is named. It hasn't been checked against measurements. The periodic cells are small, which can change what leaves and the damage. Such cells were tested against much larger ones with Ar, on a learned potential. Where either cell lost an atom off its top, both lost as many in about 70%. The counts of broken bonds differed by 28% of their mean. Bonds are judged by distance."], "members": [{"member": "H", "note": "In r²SCAN: The H is reflected, and keeps 18.98 eV (75.9% of its energy). Nothing else leaves within 142 fs. No bond is left broken or new.", "r²SCAN": 75.9}, {"member": "O", "note": "In r²SCAN: The O stays, and once relaxed lies 1.7 Å above the host's top, bonded to 1 B and 1 N (1.46 to 1.50 Å). Nothing leaves within 406 fs. Once relaxed, atoms of the slab that have moved by over 1 Å: 2 B (the deepest began level with the host's top), of which 2 took a like atom's place. The furthest move is 2.61 Å. Bonds between its remaining atoms that are broken: 4 B–N. New ones: 4 B–N (1.42 to 1.47 Å).", "r²SCAN": 0.0}, {"member": "F", "note": "In r²SCAN: The F is reflected, but lacks 0.73 eV along the normal to get away, and so would fall back, which wasn't followed. Nothing else leaves within 595 fs. No bond is left broken or new. Its own record lists a doubt.", "r²SCAN": 0.0}, {"member": "Ne", "note": "In r²SCAN: The Ne is reflected, and keeps 1.72 eV (6.9% of its energy). Nothing else leaves within 185 fs. No bond is left broken or new.", "r²SCAN": 6.9}, {"member": "Cl", "note": "In r²SCAN: The Cl stays, and once relaxed lies 2.8 Å above the host's top, 2.57 Å from the nearest N. Nothing leaves within 701 fs. Once relaxed, the slab's remaining atoms are within 0.1 Å of their places, and no bond between them is broken or new. Its own record lists a doubt.", "r²SCAN": 0.0, "PBEsol": 0.8, "RPBE": 0.0}, {"member": "Ar", "note": "In r²SCAN: The Ar is reflected, and keeps 0.83 eV (3.3% of its energy). Nothing else leaves within 194 fs. No bond is left broken or new.", "r²SCAN": 3.3}, {"member": "Kr", "note": "In r²SCAN: The Kr is reflected, and keeps 1.46 eV (5.8% of its energy). Nothing else leaves within 289 fs. No bond is left broken or new.", "r²SCAN": 5.8}, {"member": "Xe", "note": "It's left out, since part of the rebound probably comes from the small cell. Its own record lists a doubt."}]}, {"quantity": "the projectile's greatest depth beneath the host's highest atom, in Å", "methods_and_checks": ["Each value is from one trajectory of a neutral atom into a slab at rest, by Born–Oppenheimer dynamics in VASP in the functional that is named. It hasn't been checked against measurements."], "members": [{"member": "H", "r²SCAN": -0.51}, {"member": "O", "r²SCAN": -0.3}, {"member": "F", "note": "Its own record lists a doubt.", "r²SCAN": -0.82}, {"member": "Ne", "r²SCAN": -0.73}, {"member": "Cl", "note": "Its own record lists a doubt.", "r²SCAN": -0.68, "PBEsol": -0.34, "RPBE": -0.81}, {"member": "Ar", "r²SCAN": -0.87}, {"member": "Kr", "r²SCAN": -0.51}, {"member": "Xe", "note": "Its own record lists a doubt.", "r²SCAN": -0.39}]}, {"quantity": "the greatest kinetic energy of any of the slab's atoms, in eV", "methods_and_checks": ["Each value is from one trajectory of a neutral atom into a slab at rest, by Born–Oppenheimer dynamics in VASP in the functional that is named. It hasn't been checked against measurements."], "members": [{"member": "H", "r²SCAN": 5.87}, {"member": "O", "r²SCAN": 15.92}, {"member": "F", "note": "Its own record lists a doubt.", "r²SCAN": 15.61}, {"member": "Ne", "r²SCAN": 8.71}, {"member": "Cl", "note": "Its own record lists a doubt.", "r²SCAN": 9.8, "PBEsol": 11.04, "RPBE": 10.13}, {"member": "Ar", "r²SCAN": 5.27}, {"member": "Kr", "r²SCAN": 3.02}, {"member": "Xe", "note": "Its own record lists a doubt.", "r²SCAN": 2.08}]}, {"quantity": "the potential energy at the step with the greatest force on the projectile, in eV", "methods_and_checks": ["Single points in VASP on structures from one r²SCAN trajectory for each member, counted from the slab at rest and the projectile far away. All the methods share those structures, and what an impact leaves is partly chance, so their agreement doesn't make a jump between members a trend. No such energy has been checked against a measurement."], "members": [{"member": "H", "r²SCAN": 22.78, "r²SCAN+rVV10": 22.76, "PBEsol": 22.48, "RPBE": 22.8}, {"member": "O", "r²SCAN": 14.19, "r²SCAN+rVV10": 14.11, "PBEsol": 13.26, "RPBE": 14.54}, {"member": "F", "note": "Its own record lists a doubt.", "r²SCAN": 14.06, "r²SCAN+rVV10": 13.99, "PBEsol": 13.35, "RPBE": 14.57}, {"member": "Ne", "r²SCAN": 15.29, "r²SCAN+rVV10": 15.21, "PBEsol": 14.81, "RPBE": 15.87}, {"member": "Cl", "note": "Its own record lists a doubt.", "r²SCAN": 11.71, "r²SCAN+rVV10": 11.56, "PBEsol": 10.76, "RPBE": 12.04}, {"member": "Ar", "r²SCAN": 13.38, "r²SCAN+rVV10": 13.24, "PBEsol": 12.49, "RPBE": 13.74}, {"member": "Kr", "r²SCAN": 9.91, "r²SCAN+rVV10": 9.74, "PBEsol": 9.11, "RPBE": 10.26}, {"member": "Xe", "note": "Its own record lists a doubt.", "r²SCAN": 8.48, "r²SCAN+rVV10": 8.25, "PBEsol": 7.63, "RPBE": 8.74}], "agreement": {"margin": 0.2, "all methods": {"on_each_member's_sign": {"agree": 8, "disagree": 0}, "on_each_pair's_order": {"agree": 27, "disagree": 0, "too_close_to_tell": 1}}, "r²SCAN+rVV10 against r²SCAN": {"on_each_member's_sign": {"agree": 8, "disagree": 0}, "on_each_pair's_order": {"agree": 27, "disagree": 0, "too_close_to_tell": 1}, "mean_difference": -0.117, "mean_absolute_difference_as_percent_of_the_mean_size": 0.9, "mean_absolute_difference_in_changes_between_members_as_percent_of_their_mean_size": 1.7}, "PBEsol against r²SCAN": {"on_each_member's_sign": {"agree": 8, "disagree": 0}, "on_each_pair's_order": {"agree": 27, "disagree": 0, "too_close_to_tell": 1}, "mean_difference": -0.739, "mean_absolute_difference_as_percent_of_the_mean_size": 5.4, "mean_absolute_difference_in_changes_between_members_as_percent_of_their_mean_size": 5.5}, "RPBE against r²SCAN": {"on_each_member's_sign": {"agree": 8, "disagree": 0}, "on_each_pair's_order": {"agree": 27, "disagree": 0, "too_close_to_tell": 1}, "mean_difference": 0.345, "mean_absolute_difference_as_percent_of_the_mean_size": 2.5, "mean_absolute_difference_in_changes_between_members_as_percent_of_their_mean_size": 3.9}}}, {"quantity": "the lasting energy of the relaxed slab and of all that left it, in eV", "methods_and_checks": ["Single points in VASP on structures from one r²SCAN trajectory for each member, counted from the slab at rest and the projectile far away. All the methods share those structures, and what an impact leaves is partly chance, so their agreement doesn't make a jump between members a trend. No such energy has been checked against a measurement. The periodic cells are small, which can change what leaves and the damage. Such cells were tested against much larger ones with Ar, on a learned potential. Where either cell lost an atom off its top, both lost as many in about 70%. The counts of broken bonds differed by 28% of their mean. Bonds are judged by distance."], "members": [{"member": "H", "note": "No bond is left broken or new."}, {"member": "O", "note": "One k-point couples the damage to its periodic images, so each method's value includes +0.00 eV, by which a shifted 2×2 mesh changes r²SCAN's on the same structures.", "r²SCAN": -1.43, "r²SCAN+rVV10": -1.5, "PBEsol": -2.26, "RPBE": -1.39}, {"member": "F", "note": "It's left out, since something that couldn't get away along the normal was taken out. Its own record lists a doubt."}, {"member": "Ne", "note": "No bond is left broken or new."}, {"member": "Cl", "note": "One k-point couples the damage to its periodic images, so each method's value includes +0.00 eV, by which a shifted 2×2 mesh changes r²SCAN's on the same structures. Its own record lists a doubt.", "r²SCAN": -0.48, "r²SCAN+rVV10": -0.59, "PBEsol": -0.67, "RPBE": -0.36}, {"member": "Ar", "note": "No bond is left broken or new."}, {"member": "Kr", "note": "No bond is left broken or new."}, {"member": "Xe", "note": "No bond is left broken or new. Its own record lists a doubt."}], "agreement": {"margin": 0.3, "all methods": {"on_each_member's_sign": {"agree": 2, "disagree": 0}, "on_each_pair's_order": {"agree": 1, "disagree": 0}}, "r²SCAN+rVV10 against r²SCAN": {"on_each_member's_sign": {"agree": 2, "disagree": 0}, "on_each_pair's_order": {"agree": 1, "disagree": 0}, "mean_difference": -0.09, "mean_absolute_difference_as_percent_of_the_mean_size": 9.4, "mean_absolute_difference_in_changes_between_members_as_percent_of_their_mean_size": 4.2}, "PBEsol against r²SCAN": {"on_each_member's_sign": {"agree": 2, "disagree": 0}, "on_each_pair's_order": {"agree": 1, "disagree": 0}, "mean_difference": -0.51, "mean_absolute_difference_as_percent_of_the_mean_size": 53.4, "mean_absolute_difference_in_changes_between_members_as_percent_of_their_mean_size": 67.4}, "RPBE against r²SCAN": {"on_each_member's_sign": {"agree": 2, "disagree": 0}, "on_each_pair's_order": {"agree": 1, "disagree": 0}, "mean_difference": 0.08, "mean_absolute_difference_as_percent_of_the_mean_size": 8.4, "mean_absolute_difference_in_changes_between_members_as_percent_of_their_mean_size": 8.4}}}]}